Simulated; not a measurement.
{"formula": "NaMg4Os2H13", "space_group": "P6_3/mmc", "property": "Bader charges", "method": {"name": "r²SCAN, with Bader's analysis of the density", "program": "our DFT code", "known_error": "In our tests on over 100 crystals, our DFT code's and VASP's mean charges of an element differed by 0.01 e in the median, and by about 0.3 e at most, in perchlorates, where our DFT code's match a calculation with all the electrons."}, "notes": ["Sites are numbered by element in the order of the structure's list, and are given only where an element's atoms differ by 0.05 e or more.", "A Bader charge is not an oxidation state: in a salt it's usually smaller, and in an alloy it also counts how the atoms share the space.", "Our own script averages the atoms' charges, and gives any maximum of the density on a bond between two like atoms of a non-metal or metalloid to those atoms.", "The values leave out spin–orbit coupling.", "The remaining notes are on the crystal's structure and ground state.", "The gap in r²SCAN is typically 20 to 30% too narrow, by our tests.", "With spin–orbit coupling a gap in r²SCAN is usually too narrow, so it needn't be nearer the real one than the gap without."], "structure": {"cell": {"a": 4.679, "c": 19.351}, "sites": [["Na", "2c", "1/3", "2/3", 0.25], ["Mg", "4e", 0, 0, 0.1445], ["Mg", "4f", "1/3", "2/3", 0.5494], ["Os", "4f", "1/3", "2/3", 0.0991], ["H", "2b", 0, 0, 0.25], ["H", "12k", 0.164, 0.328, 0.0489], ["H", "12k", 0.4984, 0.9968, 0.6512]], "relaxed_in": "r²SCAN", "starting_structure": "a guess, made by putting other elements into another crystal's structure, and relaxing or resizing it with learned potentials"}, "values": {"mean_charges_e": {"Na": 0.85, "Mg": 1.7, "Os": -0.44, "H": -0.52}, "charges_of_unlike_sites_e": {"H1": -0.85, "H2": -0.49, "H3": -0.49}, "mean_basin_volumes_Å3": {"Na": 9.3, "Mg": 5.8, "Os": 20.2, "H": 8.4}}, "ground_state": {"method": "r²SCAN", "program": "our DFT code", "energy_above_hull_meV_per_atom": 0, "magnetic_order": "none"}, "run_times": {"this_property": ["Our DFT code, r²SCAN single point with Bader charges (40 atoms, 128 k-points): 12 s on 16 vCPUs (Intel Xeon)."]}}